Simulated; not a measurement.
{"formula": "La2AgGa10", "space_group": "I4/mmm", "property": "orbital make-up of the electronic states", "method": {"name": "r²SCAN, with Löwdin's projections of the states", "program": "our DFT code", "known_error": "In our tests on 61 crystals, our DFT code and VASP agreed within 0.05 eV on a centre and 1 point on a share nine times in ten, but another choice of orbitals often changes a share by 10 to 60% of itself, and typically moves a centre by 0.1 eV, or by 0.3 for an early metal's d and 0.7 for a metal's p."}, "notes": ["Our DFT code projects the states on free atoms' orbitals, made orthogonal by Löwdin's method, and our own script averages over energy, so counts and shares are approximate.", "A shell's centre is the mean energy of the middle 80% of its filled states, over all its element's atoms, and its marks are the means around their 10% and 90% points. Its count includes its share of the bonds, so a formally empty shell has one too.", "Energies are from the Fermi level, and states are counted down to −12 eV, or −17 for La 5d, Ga 4s and Ga 4p. A shell may have gaps between its marks, so its centre is a mean and needn't be a level. Weight in a distant band can pull a mark far out, and the centre too.", "Densities of states are of both spins, and are converged to about 5%, except beside narrow peaks and in dips. Those at the Fermi level are averaged over about 0.1 eV, so beside a steep edge they take in its tail.", "The rest of the states lies in shells that aren't named, such as most elements' outer s, or in no orbital, as between the atoms. Most metals' empty p shells aren't projected on, so their neighbours' counts and shares take in part of that weight.", "The d shell of La is wide enough to take in part of the neighbours' states, so its weight in the filled states and at the Fermi level can be too high.", "The f shell of La is empty in the free atom, so its count is mixed in from other states, and its weight in the filled states and at the Fermi level depends much on the projection."], "structure": {"cell": {"a": 4.511, "c": 25.608}, "sites": [["La", "4e", 0, 0, 0.1476], ["Ag", "2a", 0, 0, 0], ["Ga", "4d", 0, 0.5, 0.25], ["Ga", "4e", 0, 0, 0.3014], ["Ga", "4e", 0, 0, 0.397], ["Ga", "8g", 0, 0.5, 0.0526]], "relaxed_in": "r²SCAN", "starting_structure": "a guess, made by putting other elements into another crystal's structure, and relaxing or resizing it with learned potentials"}, "values": {"filled_shells": {"La 5d": {"electrons_per_atom": 2.0, "centre_eV": -2.91, "lower_mark_eV": -7.8, "upper_mark_eV": -0.7}, "La 4f": {"electrons_per_atom": 0.2, "centre_eV": -1.45, "lower_mark_eV": -4.7, "upper_mark_eV": -0.2}, "Ag 4d": {"electrons_per_atom": 9.6, "centre_eV": -6.2, "lower_mark_eV": -7.3, "upper_mark_eV": -4.9}, "Ga 4s": {"electrons_per_atom": 1.0, "centre_eV": -6.88, "lower_mark_eV": -10.1, "upper_mark_eV": -2.3}, "Ga 4p": {"electrons_per_atom": 2.1, "centre_eV": -3.73, "lower_mark_eV": -8.5, "upper_mark_eV": -1.0}}, "states_at_the_fermi_level_per_eV_per_atom": 0.25, "mean_states_per_eV_per_atom_in_ranges_from_the_fermi_level": {"−1.5 to 0 eV": 0.31, "−0.3 to 0 eV": 0.24, "0 to 0.3 eV": 0.3, "0 to 1.5 eV": 0.59}, "shares_at_the_fermi_level_percent": {"Ga 4p": 51, "La 5d": 20, "Ga 4s": 16, "La 4f": 8, "Ag 4d": 1, "the rest": 4}, "states_at_the_fermi_level_per_eV_per_atom_of_its_element": {"La 5d": 0.32, "La 4f": 0.13, "Ag 4d": 0.039, "Ga 4s": 0.053, "Ga 4p": 0.16}}, "ground_state": {"method": "r²SCAN", "program": "our DFT code", "energy_above_hull_meV_per_atom": 0, "magnetic_order": "none"}, "notes_on_the_results": {"notes": ["Within 1.5 eV of the Fermi level the density of states, per eV and atom and averaged over about 0.1 eV, is highest (1.46) at the upper end of that range. Within 1.5 eV of the Fermi level it is lowest (0.22) at −0.35 eV."]}, "run_times": {"this_property": ["Our DFT code, r²SCAN single point with density of states (13 atoms, 8×8×8 k-mesh, 15×15×15 k-mesh for the density of states): 55 s on 16 vCPUs (AMD EPYC)."]}}